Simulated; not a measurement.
{"property": "nucleation of a metal on a surface: a small cluster, flat against heaped", "metal": "Ag", "atoms": 2, "substrate": "Ru(0001), with a quarter layer of O in hcp hollows (2×2)", "series": ["Ag clusters on Ru(0001), with a quarter layer of O in hcp hollows (2×2), by the number of atoms", "Clusters of 2 atoms on Ru(0001), with a quarter layer of O in hcp hollows (2×2), by the metal", "Clusters of 2 Ag atoms, by the substrate"], "slab": "The slab was cut from the bulk crystal, with 4 atomic layers. The lowest 2 are held at the bulk's places. Its cell has 68 atoms.", "method": "Plane-wave PAW DFT, with a dipole correction, a 3×3 k-mesh and 0.15 eV of Gaussian smearing, from which the energies are extrapolated to none. r²SCAN+rVV10 (cutoff 570 eV) chose the structures. RPBE (510 eV) and PBEsol (510 eV) relaxed those again wherever they give a value, with no wider search. All are on r²SCAN+rVV10's lattice. In the DFT code each final energy had a search for lower electronic states with collinear spins, which doesn't try every magnetic order. There is no spin–orbit, zero-point or thermal term, and no vibrations were calculated. The free atom is in each method's lowest state, which needn't be the real atom's.", "search": "The learned potentials PET-MAD-S v1.6.0 and PET-OMat-S v1.0.0 (with D3) and a third one relaxed 350 random, grown and altered starts, and any that split or came within 4.3 Å of its periodic image was dropped. r²SCAN+rVV10 at 450 eV on a 2×2 k-mesh shifted off Γ began to relax 4 of their low structures, and went on with 3, of which 1 had the full settings. A potential also chose some of the relaxations' steps, but every structure here ends on DFT's own forces (at most 0.06 eV/Å, or 0.08 in the other relaxed methods).", "definitions": "A cluster is heaped if an atom sits on top of others, or stands over 1.2 Å above one and clearly further from the slab, so an upright one counts. Any other is called flat, and can be tilted, puckered or even three-dimensional. Either may be a saddle. One under which a bond of the slab has parted counts apart, as reacted. Reactions, alloying and defects weren't searched for. But for their difference, the energies are of the lower of flat and heaped, and a positive binding is a gain.", "known_errors": "This method missed our own marks against measurements. In r²SCAN+rVV10, dimers' binding on metals had a median error of 47% (0.09 eV; always guessing the measured median gives 34%), too strong in 6 of 14, with the right sign in 10 of 11 changes over 0.1 eV. Lone atoms' binding, nearly all on metals, had a median error of 26% (0.53 eV; always guessing the measured median gives 15%), too strong in 21 of 26, with the right sign in 48 of 62 changes over 0.1 eV. Whether the flat cluster of six is the lower gave the observed wetting in 50 of 59 pairs, and wrongly said 'wets' in 9 and 'does not wet' in 0, while guessing that metals alone are wetted gets 50. No nitride, silica or passivated face was among these. A search of twice the effort from another seed, on 25 random pairs of this sort, ended over 0.1 eV lower for 8 of 129 structures and as much higher for 1 (by at most 1.2 eV, or 11% of that one's binding against free atoms). It found 6 forms that the first hadn't, and missed 3. With a denser mesh (and a metal one layer thicker) or a wider sheet, the binding per atom of 12 clusters of four against free atoms moved by at most 0.09 eV (2%). Heaped less flat moved by at most 0.11 eV (10% of its mean size), but for one case whose new search missed the lowest heap, by 2.0 eV.", "doubts": ["Some of these results are doubtful; see the notes after them."], "energies_eV": {"binding per atom, against lone adatoms": {"r²SCAN+rVV10": 0.09, "RPBE": 0.0, "PBEsol": 0.08}, "binding of the last atom, against a lone adatom": {"r²SCAN+rVV10": 0.18, "RPBE": 0.0, "PBEsol": 0.16}, "energy per atom over the bulk metal": {"r²SCAN+rVV10": 0.5, "RPBE": 0.33, "PBEsol": 0.5}, "binding per atom, against free atoms": {"r²SCAN+rVV10": 2.67, "RPBE": 1.68, "PBEsol": 2.59}}, "agreement_on_the_sign": {"binding per atom, against lone adatoms": "too close to tell, as a value is within 0.04 eV of zero"}, "forms_not_found": {"heaped": "Of the heaped structures that r²SCAN+rVV10 followed, 1 became flat."}, "structures_in_r²SCAN+rVV10": {"surface_cell_ang": [[10.79, 0.0], [-5.39, 9.34]], "flat": {"shape": "a line", "raised_atoms": 0, "distances_between_neighbours_ang": [2.72], "each_atom's_nearest_in_the_slab_ang": ["Ru 2.73, Ru 2.78, Ru 2.81, O 2.90, O 3.08", "Ru 2.73, Ru 2.79, Ru 2.81, O 2.90, O 3.09"], "heights_over_the_clean_slab's_highest_atom_but_H_ang": [1.16, 1.16], "largest_move_of_a_slab_atom_but_H_ang": 0.09, "bader_charge_e": 0.25, "atoms'_Hirshfeld_moments_muB": [0.0, 0.0], "moment_of_the_cell_muB": 0.0, "work_function_eV": 4.41, "binding_within_the_cluster_lifted_off_and_frozen_eV": 1.67, "binding_of_that_frozen_cluster_to_the_slab_eV": 3.66, "distance_to_its_periodic_image_ang": 8.1, "atoms_from_its_middle_ang": ["Ag -0.68 1.18 0.00", "Ag 0.68 -1.18 0.00"], "nearest_slab_atoms_ang": ["Ru -0.82 2.66 -2.29", "Ru 1.90 -2.05 -2.29", "Ru -2.11 0.42 -2.27", "Ru -0.68 -2.05 -2.27", "Ru 0.60 0.34 -2.36", "O 3.35 -1.22 -1.14", "O 0.62 3.50 -1.14", "O -2.18 -1.26 -1.16"]}}, "lone_adatom": {"binding_against_the_free_atom_eV": {"r²SCAN+rVV10": 2.58, "RPBE": 1.68, "PBEsol": 2.51}, "in_r²SCAN+rVV10": {"each_atom's_nearest_in_the_slab_ang": ["Ru 2.72, Ru 2.72, Ru 2.73"], "heights_over_the_clean_slab's_highest_atom_but_H_ang": [1.15], "largest_move_of_a_slab_atom_but_H_ang": 0.04, "bader_charge_e": 0.16, "atoms'_Hirshfeld_moments_muB": [0.0], "moment_of_the_cell_muB": 0.0, "work_function_eV": 4.58}}, "free_atom's_unpaired_electrons": {"r²SCAN+rVV10": 1.0, "RPBE": 1.0, "PBEsol": 1.0}, "bulk_metal_cohesive_energy_eV": {"r²SCAN+rVV10": 3.17, "RPBE": 2.02, "PBEsol": 3.09}, "clean_slab_in_r²SCAN+rVV10": {"work_function_eV": 5.3}, "notes_on_the_results": {"doubts": ["The clean slab is magnetic in r²SCAN+rVV10, which may be an artefact, and the energies there include whatever of that magnetism the metal quenches."]}, "run_times": ["relaxations with a learned potential, and not DFT, 5 runs (69 to 70 atoms): 1 to 10 s each on one shared H100.", "search for a cluster's structures on the learned potential PET-MAD-S v1.6.0, 2 runs (69 to 70 atoms): 140 to 380 s each on 8 vCPUs (AMD EPYC, Intel Xeon).", "search for a cluster's structures on the learned potential PET-OMat-S v1.0.0, 2 runs (69 to 70 atoms): 101 to 242 s each on 8 vCPUs (AMD EPYC, Intel Xeon).", "r²SCAN+rVV10 points of a first look at a cluster, in the DFT code, 6 runs (69 to 70 atoms): 55 to 384 s each on 8 vCPUs (AMD EPYC, Intel Xeon).", "r²SCAN+rVV10 points of a first look at a cluster (first steps chosen on PET-OMat-S v1.0.0, corrected to them), in the DFT code, 6 runs (69 to 70 atoms): 61 to 445 s each on 8 vCPUs (AMD EPYC, Intel Xeon).", "r²SCAN+rVV10 points that relax a cluster (first steps chosen on PET-OMat-S v1.0.0, corrected to them), in the DFT code, 5 runs (69 to 70 atoms): 108 to 897 s each on 8 vCPUs (AMD EPYC, Intel Xeon).", "r²SCAN+rVV10 points that relax a cluster, with the search for lower states (first steps chosen on PET-OMat-S v1.0.0, corrected to them), in the DFT code, 5 runs (69 to 70 atoms): 1,158 to 2,592 s each on 16 vCPUs (AMD EPYC, AMD EPYC 9755, Intel Xeon).", "RPBE points that relax a cluster, with the search for lower states (first steps chosen on PET-OMat-S v1.0.0, corrected to them), in the DFT code, 3 runs (69 to 70 atoms): 329 to 1,550 s each on 16 vCPUs (AMD EPYC, Intel Xeon).", "PBEsol points that relax a cluster, with the search for lower states (first steps chosen on PET-OMat-S v1.0.0, corrected to them), in the DFT code, 3 runs (69 to 70 atoms): 279 to 551 s each on 16 vCPUs (AMD EPYC, Intel Xeon).", "r²SCAN+rVV10 single points of a cluster lifted off its slab, with the search for lower states, in the DFT code (2 atoms): 93 s on 8 vCPUs (Intel Xeon).", "r²SCAN+rVV10 relaxation of a clean slab (68 atoms): 922 s on 16 vCPUs (AMD EPYC).", "test of whether clusters break a slab's bonds, on the learned potential PET-MAD-S v1.6.0 (72 atoms): 173 s on 4 vCPUs (AMD EPYC).", "test of whether clusters break a slab's bonds, on the learned potential PET-OMat-S v1.0.0 (72 atoms): 122 s on 4 vCPUs (AMD EPYC).", "drawing of a cluster's random starts, 14 runs (69 to 74 atoms): 1 to 3 s each on 4 vCPUs (AMD EPYC, Intel Xeon).", "RPBE relaxation of a clean slab, 2 runs (68 atoms): 31 to 399 s each on 16 vCPUs (AMD EPYC).", "PBEsol relaxation of a clean slab, 2 runs (68 atoms): 29 to 449 s each on 16 vCPUs (AMD EPYC).", "r²SCAN+rVV10 single point of a clean slab, with the search for lower states, in the DFT code (68 atoms): 1,071 s on 16 vCPUs (AMD EPYC).", "r²SCAN+rVV10 states of a free atom in the DFT code (1 atoms): 38 s on 8 vCPUs (AMD EPYC).", "r²SCAN+rVV10 relaxation of a bulk metal in the DFT code (1 atoms): 9 s on 8 vCPUs (AMD EPYC).", "RPBE single point of a clean slab, with the search for lower states, in the DFT code (68 atoms): 249 s on 16 vCPUs (AMD EPYC).", "RPBE states of a free atom in the DFT code (1 atoms): 11 s on 8 vCPUs (AMD EPYC).", "RPBE relaxation of a bulk metal in the DFT code (1 atoms): 8 s on 8 vCPUs (AMD EPYC).", "PBEsol single point of a clean slab, with the search for lower states, in the DFT code (68 atoms): 247 s on 16 vCPUs (AMD EPYC).", "PBEsol states of a free atom in the DFT code (1 atoms): 12 s on 8 vCPUs (AMD EPYC).", "PBEsol relaxation of a bulk metal in the DFT code (1 atoms): 8 s on 8 vCPUs (AMD EPYC)."]}